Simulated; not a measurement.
{"series": "Selective deposition: MoCl₅ [molybdenum pentachloride] on a layer of SiMe(NMe₂)₃ [tris(dimethylamino)(methyl)silane] on each surface", "what_changes": "the surface", "about": "These values are gathered from the members' own records, and the series may have further members that aren't given here. A pair of members is compared in the methods that have both. The methods disagree on it if two put it in opposite orders, each by more than any stated margin, and it's otherwise too close to tell if one is within that margin. Signs are counted likewise. A percentage is null where the mean size is within the margin. Agreement between methods doesn't show that they're right.", "quantities": [{"quantity": "the whole precursor's adsorption energy on the full layer, in eV", "methods_and_checks": ["Plane-wave PAW DFT on slabs in the DFT code. Learned potentials proposed the structures, r²SCAN+rVV10 converged them, and any other method is a single point on those. Energies have no zero-point terms. Each member has the fastest of its searched reactions, by transition-state theory at 250 °C and 10 Pa, so the sort can change along the series. A product can fall back until its by-product leaves, or until a further step uses it up, which is assumed to take a second. An H atom that splits off an arriving molecule on a metal is assumed not to return. The layer is one packing in a small periodic cell, on an ideal slab, and a missing molecule repeats in every cell. A real layer has a range of gaps, and boundaries and dirt, and can spread aside to make room. A co-reactant can also change it, as by hydrolysing a silane's remaining ligands. So these numbers don't say whether a real film grows. No barrier in a layer has been checked against a measurement. Forty cases on layers were searched again, from another seed and with twice the effort. In r²SCAN+rVV10, 76 bound states moved by 0.06 eV on average (5% of the binding), and three were lower by 0.2 to 0.9 eV. 126 reactions' tops moved by 0.15 eV (13% of their mean distance from the gas's level): 12 were lower by 0.2 to 1.3 eV, and 14 higher by 0.2 to 1.0. So the fastest rate at 250 °C moved over a hundredfold on 17 of 75 faces. Both searches share their potentials and their rules for sites, and can miss the same path. These are calculated steps on ideal slabs, and no forecast of whether or where a film grows, even where the methods agree. A rule that we built on such steps called 22 of 50 published cases of selective deposition rightly (44%), where always saying “no selectivity” gets 25."], "members": [{"member": "amorphous Al₂O₃ with 7.2 OH per nm²", "note": "It's held by a transfer of charge, with no bond, and so this depends on its coverage.", "r²SCAN+rVV10": -1.18, "rev-vdW-DF2": -0.87, "optB88-vdW": -1.14, "HSE06-D3(BJ)": -1.24}, {"member": "amorphous SiO₂ with 4.1 OH per nm²", "note": "It's held by a transfer of charge, with no bond, and so this depends on its coverage.", "r²SCAN+rVV10": -0.86, "rev-vdW-DF2": -0.71, "optB88-vdW": -0.98, "HSE06-D3(BJ)": -0.73}, {"member": "bare Mo(110)", "note": "It's held by a transfer of charge, with no bond, and so this depends on its coverage.", "r²SCAN+rVV10": -2.36, "rev-vdW-DF2": -1.85, "optB88-vdW": -2.11}, {"member": "bare W(110)", "r²SCAN+rVV10": -3.45, "rev-vdW-DF2": -2.88, "optB88-vdW": -2.8}], "agreement": {"margin": 0.1, "all methods": {"on_each_member's_sign": {"agree": 4, "disagree": 0}, "on_each_pair's_order": {"agree": 6, "disagree": 0}}, "rev-vdW-DF2 against r²SCAN+rVV10": {"on_each_member's_sign": {"agree": 4, "disagree": 0}, "on_each_pair's_order": {"agree": 6, "disagree": 0}, "mean_difference": 0.385, "mean_absolute_difference_as_percent_of_the_mean_size": 19.6, "mean_absolute_difference_in_changes_between_members_as_percent_of_their_mean_size": 16.3}, "optB88-vdW against r²SCAN+rVV10": {"on_each_member's_sign": {"agree": 4, "disagree": 0}, "on_each_pair's_order": {"agree": 6, "disagree": 0}, "mean_difference": 0.205, "mean_absolute_difference_as_percent_of_the_mean_size": 13.5, "mean_absolute_difference_in_changes_between_members_as_percent_of_their_mean_size": 28.2}, "HSE06-D3(BJ) against r²SCAN+rVV10": {"on_each_member's_sign": {"agree": 2, "disagree": 0}, "on_each_pair's_order": {"agree": 1, "disagree": 0}, "mean_difference": 0.035, "mean_absolute_difference_as_percent_of_the_mean_size": 9.3, "mean_absolute_difference_in_changes_between_members_as_percent_of_their_mean_size": 59.4}}}, {"quantity": "the energy of the fastest reaction's top on the full layer, from the reactants, in eV", "methods_and_checks": ["Plane-wave PAW DFT on slabs in the DFT code. Learned potentials proposed the structures, r²SCAN+rVV10 converged them, and any other method is a single point on those. Energies have no zero-point terms. Each member has the fastest of its searched reactions, by transition-state theory at 250 °C and 10 Pa, so the sort can change along the series. A product can fall back until its by-product leaves, or until a further step uses it up, which is assumed to take a second. An H atom that splits off an arriving molecule on a metal is assumed not to return. The layer is one packing in a small periodic cell, on an ideal slab, and a missing molecule repeats in every cell. A real layer has a range of gaps, and boundaries and dirt, and can spread aside to make room. A co-reactant can also change it, as by hydrolysing a silane's remaining ligands. So these numbers don't say whether a real film grows. No barrier in a layer has been checked against a measurement. Forty cases on layers were searched again, from another seed and with twice the effort. In r²SCAN+rVV10, 76 bound states moved by 0.06 eV on average (5% of the binding), and three were lower by 0.2 to 0.9 eV. 126 reactions' tops moved by 0.15 eV (13% of their mean distance from the gas's level): 12 were lower by 0.2 to 1.3 eV, and 14 higher by 0.2 to 1.0. So the fastest rate at 250 °C moved over a hundredfold on 17 of 75 faces. Both searches share their potentials and their rules for sites, and can miss the same path. These are calculated steps on ideal slabs, and no forecast of whether or where a film grows, even where the methods agree. A rule that we built on such steps called 22 of 50 published cases of selective deposition rightly (44%), where always saying “no selectivity” gets 25."], "members": [{"member": "amorphous Al₂O₃ with 7.2 OH per nm²", "note": "O–H* + MoCl₅ → O–MoCl₄* + HCl.", "r²SCAN+rVV10": -0.21, "rev-vdW-DF2": 0.3, "optB88-vdW": -0.01, "HSE06-D3(BJ)": -0.24}, {"member": "amorphous SiO₂ with 4.1 OH per nm²", "note": "O–H* + MoCl₅ → O–MoCl₄* + HCl. Its top is a constrained structure, and no saddle.", "r²SCAN+rVV10": -0.16, "rev-vdW-DF2": 0.01, "optB88-vdW": -0.31, "HSE06-D3(BJ)": -0.11}, {"member": "bare Mo(110)", "note": "MoCl₅ → MoCl₄* + Cl*. It's taken to have no barrier, which DFT didn't test. Somewhere on its path inhibitors have moved across the face, with no barrier calculated for that."}, {"member": "bare W(110)", "note": "MoCl₅ → MoCl₄* + Cl*. Somewhere on its path inhibitors have moved across the face, with no barrier calculated for that.", "r²SCAN+rVV10": -3.14, "rev-vdW-DF2": -2.66, "optB88-vdW": -2.56}], "agreement": {"margin": 0.1, "all methods": {"on_each_member's_sign": {"agree": 1, "disagree": 1, "too_close_to_tell": 1}, "on_each_pair's_order": {"agree": 2, "disagree": 1}}, "rev-vdW-DF2 against r²SCAN+rVV10": {"on_each_member's_sign": {"agree": 1, "disagree": 1, "too_close_to_tell": 1}, "on_each_pair's_order": {"agree": 2, "disagree": 0, "too_close_to_tell": 1}, "mean_difference": 0.387, "mean_absolute_difference_as_percent_of_the_mean_size": 33.0, "mean_absolute_difference_in_changes_between_members_as_percent_of_their_mean_size": 11.4}, "optB88-vdW against r²SCAN+rVV10": {"on_each_member's_sign": {"agree": 2, "disagree": 0, "too_close_to_tell": 1}, "on_each_pair's_order": {"agree": 2, "disagree": 0, "too_close_to_tell": 1}, "mean_difference": 0.21, "mean_absolute_difference_as_percent_of_the_mean_size": 26.5, "mean_absolute_difference_in_changes_between_members_as_percent_of_their_mean_size": 24.5}, "HSE06-D3(BJ) against r²SCAN+rVV10": {"on_each_member's_sign": {"agree": 2, "disagree": 0}, "on_each_pair's_order": {"agree": 0, "disagree": 0, "too_close_to_tell": 1}, "mean_difference": 0.01, "mean_absolute_difference_as_percent_of_the_mean_size": 21.6, "mean_absolute_difference_in_changes_between_members_as_percent_of_their_mean_size": null}}}, {"quantity": "the whole precursor's adsorption energy on the layer with one molecule missing, in eV", "methods_and_checks": ["Plane-wave PAW DFT on slabs in the DFT code. Learned potentials proposed the structures, r²SCAN+rVV10 converged them, and any other method is a single point on those. Energies have no zero-point terms. Each member has the fastest of its searched reactions, by transition-state theory at 250 °C and 10 Pa, so the sort can change along the series. A product can fall back until its by-product leaves, or until a further step uses it up, which is assumed to take a second. An H atom that splits off an arriving molecule on a metal is assumed not to return. The layer is one packing in a small periodic cell, on an ideal slab, and a missing molecule repeats in every cell. A real layer has a range of gaps, and boundaries and dirt, and can spread aside to make room. A co-reactant can also change it, as by hydrolysing a silane's remaining ligands. So these numbers don't say whether a real film grows. No barrier in a layer has been checked against a measurement. Forty cases on layers were searched again, from another seed and with twice the effort. In r²SCAN+rVV10, 76 bound states moved by 0.06 eV on average (5% of the binding), and three were lower by 0.2 to 0.9 eV. 126 reactions' tops moved by 0.15 eV (13% of their mean distance from the gas's level): 12 were lower by 0.2 to 1.3 eV, and 14 higher by 0.2 to 1.0. So the fastest rate at 250 °C moved over a hundredfold on 17 of 75 faces. Both searches share their potentials and their rules for sites, and can miss the same path. These are calculated steps on ideal slabs, and no forecast of whether or where a film grows, even where the methods agree. A rule that we built on such steps called 22 of 50 published cases of selective deposition rightly (44%), where always saying “no selectivity” gets 25."], "members": [{"member": "amorphous Al₂O₃ with 7.2 OH per nm²", "r²SCAN+rVV10": -2.2, "rev-vdW-DF2": -1.69, "optB88-vdW": -2.02, "HSE06-D3(BJ)": -2.38}, {"member": "amorphous SiO₂ with 4.1 OH per nm²", "r²SCAN+rVV10": -1.32, "rev-vdW-DF2": -1.12, "optB88-vdW": -1.46, "HSE06-D3(BJ)": -1.32}, {"member": "bare Mo(110)", "r²SCAN+rVV10": -7.22, "rev-vdW-DF2": -6.71, "optB88-vdW": -6.67}, {"member": "bare W(110)", "r²SCAN+rVV10": -6.91, "rev-vdW-DF2": -6.39, "optB88-vdW": -6.33}], "agreement": {"margin": 0.1, "all methods": {"on_each_member's_sign": {"agree": 4, "disagree": 0}, "on_each_pair's_order": {"agree": 6, "disagree": 0}}, "rev-vdW-DF2 against r²SCAN+rVV10": {"on_each_member's_sign": {"agree": 4, "disagree": 0}, "on_each_pair's_order": {"agree": 6, "disagree": 0}, "mean_difference": 0.435, "mean_absolute_difference_as_percent_of_the_mean_size": 9.9, "mean_absolute_difference_in_changes_between_members_as_percent_of_their_mean_size": 4.3}, "optB88-vdW against r²SCAN+rVV10": {"on_each_member's_sign": {"agree": 4, "disagree": 0}, "on_each_pair's_order": {"agree": 6, "disagree": 0}, "mean_difference": 0.293, "mean_absolute_difference_as_percent_of_the_mean_size": 8.2, "mean_absolute_difference_in_changes_between_members_as_percent_of_their_mean_size": 11.3}, "HSE06-D3(BJ) against r²SCAN+rVV10": {"on_each_member's_sign": {"agree": 2, "disagree": 0}, "on_each_pair's_order": {"agree": 1, "disagree": 0}, "mean_difference": -0.09, "mean_absolute_difference_as_percent_of_the_mean_size": 5.1, "mean_absolute_difference_in_changes_between_members_as_percent_of_their_mean_size": 20.5}}}, {"quantity": "the energy of the fastest reaction's top on the layer with one molecule missing, from the reactants, in eV", "methods_and_checks": ["Plane-wave PAW DFT on slabs in the DFT code. Learned potentials proposed the structures, r²SCAN+rVV10 converged them, and any other method is a single point on those. Energies have no zero-point terms. Each member has the fastest of its searched reactions, by transition-state theory at 250 °C and 10 Pa, so the sort can change along the series. A product can fall back until its by-product leaves, or until a further step uses it up, which is assumed to take a second. An H atom that splits off an arriving molecule on a metal is assumed not to return. The layer is one packing in a small periodic cell, on an ideal slab, and a missing molecule repeats in every cell. A real layer has a range of gaps, and boundaries and dirt, and can spread aside to make room. A co-reactant can also change it, as by hydrolysing a silane's remaining ligands. So these numbers don't say whether a real film grows. No barrier in a layer has been checked against a measurement. Forty cases on layers were searched again, from another seed and with twice the effort. In r²SCAN+rVV10, 76 bound states moved by 0.06 eV on average (5% of the binding), and three were lower by 0.2 to 0.9 eV. 126 reactions' tops moved by 0.15 eV (13% of their mean distance from the gas's level): 12 were lower by 0.2 to 1.3 eV, and 14 higher by 0.2 to 1.0. So the fastest rate at 250 °C moved over a hundredfold on 17 of 75 faces. Both searches share their potentials and their rules for sites, and can miss the same path. These are calculated steps on ideal slabs, and no forecast of whether or where a film grows, even where the methods agree. A rule that we built on such steps called 22 of 50 published cases of selective deposition rightly (44%), where always saying “no selectivity” gets 25."], "members": [{"member": "amorphous Al₂O₃ with 7.2 OH per nm²", "note": "O–H* + MoCl₅ → O–MoCl₄* + HCl. Somewhere on its path other bonds changed too, or an inhibitor was pushed up.", "r²SCAN+rVV10": -1.26, "rev-vdW-DF2": -1.08, "optB88-vdW": -1.33, "HSE06-D3(BJ)": -1.33}, {"member": "amorphous SiO₂ with 4.1 OH per nm²", "note": "O–H* + MoCl₅ → O–MoCl₄* + HCl.", "r²SCAN+rVV10": -0.5, "rev-vdW-DF2": -0.4, "optB88-vdW": -0.73, "HSE06-D3(BJ)": -0.56}, {"member": "bare Mo(110)", "note": "MoCl₅ → MoCl₄* + Cl*, where the product has changes beyond this equation (1 more Cl parted from the Mo). It's taken to have no barrier, which DFT didn't test. Somewhere on its path other bonds changed too, or an inhibitor was pushed up."}, {"member": "bare W(110)", "note": "MoCl₅ → MoCl₄* + Cl*, where the product has changes beyond this equation (1 more Cl parted from the Mo). Somewhere on its path other bonds changed too, or an inhibitor was pushed up.", "r²SCAN+rVV10": -6.48, "rev-vdW-DF2": -5.91, "optB88-vdW": -5.8}], "agreement": {"margin": 0.1, "all methods": {"on_each_member's_sign": {"agree": 3, "disagree": 0}, "on_each_pair's_order": {"agree": 3, "disagree": 0}}, "rev-vdW-DF2 against r²SCAN+rVV10": {"on_each_member's_sign": {"agree": 3, "disagree": 0}, "on_each_pair's_order": {"agree": 3, "disagree": 0}, "mean_difference": 0.283, "mean_absolute_difference_as_percent_of_the_mean_size": 10.3, "mean_absolute_difference_in_changes_between_members_as_percent_of_their_mean_size": 7.9}, "optB88-vdW against r²SCAN+rVV10": {"on_each_member's_sign": {"agree": 3, "disagree": 0}, "on_each_pair's_order": {"agree": 3, "disagree": 0}, "mean_difference": 0.127, "mean_absolute_difference_as_percent_of_the_mean_size": 11.9, "mean_absolute_difference_in_changes_between_members_as_percent_of_their_mean_size": 15.2}, "HSE06-D3(BJ) against r²SCAN+rVV10": {"on_each_member's_sign": {"agree": 2, "disagree": 0}, "on_each_pair's_order": {"agree": 1, "disagree": 0}, "mean_difference": -0.065, "mean_absolute_difference_as_percent_of_the_mean_size": 7.4, "mean_absolute_difference_in_changes_between_members_as_percent_of_their_mean_size": 1.3}}}]}